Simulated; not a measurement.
{"material": "P2₁/m MoTe₂(001) on C2/c SrSiO₃(10-1)", "family": "metals on semiconductors and insulators", "design": {"substrate": "SrSiO3", "film": "MoTe2 P2_1/m", "fit": 1}, "method": "One abrupt interface between two stoichiometric slabs in vacuum, at 0 K, with the film strained to the substrate. Indices are on the axes of each space group's standard setting. Each crystal was relaxed beforehand in r²SCAN+rVV10 in VASP. The learned potential PET-MAD ranked its faces and endings, and with D3 chose the arrangement, and but for magnetic metals and some other magnets set the film's thinning and inner displacements and each slab's far face, which DFT holds as they are. r²SCAN+rVV10 in our DFT code (PAW, 480 eV, dipole correction) relaxed up to 6 Å on each side of the interface, and the same atoms of each slab alone, for up to three pairs of endings. The values are those of the pair with the highest work of separation less the cost of its two cuts, which is the potential's less what the bare slabs gain in DFT. Band edges are those of the unstrained bulk crystals in HSE06, plus any spin–orbit shift from r²SCAN in VASP, lined up by the atoms' potentials in each slab's middle, and followed to the interface along any field there.", "check_against_measurements": {"summary": "The barriers were compared with published measurements on 249 pairs, whatever face was measured and with a pair's two barriers related by its measured gap, and were 0.45 eV off for electrons and 0.53 for holes (root mean square), with the largest misses on wide gaps. Their differences between two substrates under one metal beat predicting none, though for electrons only narrowly without the gaps of over 5 eV, but those between two metals on one substrate didn't: they were 0.44 eV off against 0.38, though 70% of those measured at 0.2 eV or more had the right sign. The works were compared with those of 62 pairs, mostly from liquid drops on ceramics or glass and then raised by 28% (the median by which the solid metals' calculated surface energies exceed their liquids' measured surface tensions), and were 0.76 J/m² too high on average, most of all on nitrides, SiC and diamond, and their differences were worse than predicting none (1.04 against 0.54 J/m²). The dipole is unchecked. Where two metals' barriers were calculated to differ by 0.65 eV or more, the measured difference was typically a third of that, so a ranking of metals is the calculation's, and may not hold in real contacts. The 25 electron barriers that were calculated at 0.6 eV or less, with 1.5 eV or more for holes, were 0.5 eV too low on average. About a fifth of the library was added after this comparison: most of its magnets, ordered alloys and semimetals, every crystal of over 24 atoms, and those with Pr, Nd or a noble gas. Eleven electron barriers with those metals, seven of them Cr's, were then 0.77 eV off, or 0.43 without Cr on BN, which was 2.2 eV too low. Three more were stopped unfinished.", "properties": {"electron barrier": {"bar": "missed, with an error in a change of substrate of 0.63 eV, against a bar of 0.40 and 1.31 for predicting no change", "least_change_taken_as_resolved": "0.65 eV"}, "hole barrier": {"bar": "missed, with an error in a change of substrate of 0.80 eV, against a bar of 0.40 and 1.71 for predicting no change", "least_change_taken_as_resolved": "0.8 eV"}}, "failed": {"a barrier's change between two metals on one substrate": "an error of 0.44 eV, against a bar of 0.40 and 0.38 for predicting no change", "work of separation": "an error in a change of 1.04 J/m², against a bar of 0.45 and 0.54 for predicting no change"}}, "known_limit": "Against measurements of liquid metals on crystals with a gap, this method's works of separation did worse than predicting no change. They are those of ideal, clean faces, and can be many times the measured ones, above all on diamond, SiC and nitrides.", "warnings": ["Only those faces of SrSiO₃ that have small cells were tried, so it may have one of lower energy.", "Nothing tests how far the two crystals would react in time, or whether this interface could be grown. Other faces, endings or oxygen contents can give very different values."], "caution": "Some of these results are doubtful; see the notes after them.", "substrate": {"formula": "SrSiO3", "space_group": "C2/c", "lattice_lengths_A": [12.29, 7.119, 10.878], "face": "(10-1)", "cells_in_the_ending": 1, "outer_planes_before_relaxing": "O₂, Sr₂ at 1.0 Å, Si₂O₂ at 1.5 Å, O₄ at 1.7 Å", "on_the_relaxed_bare_face": "each element's outermost atom lies at a depth of 0.0 Å for O, 1.0 Å for Sr and 1.2 Å for Si", "hse06_gap_eV": 6.46, "r2scan_rvv10_gap_without_spin_orbit_coupling_eV": 5.24, "spin_orbit_coupling_included": true, "bare_ionisation_energy_eV": 8.01, "bare_electron_affinity_eV": 1.55}, "film": {"formula": "MoTe2", "space_group": "P2_1/m", "lattice_lengths_A": [6.331, 3.497, 14.167], "face": "(001)", "cells_in_the_ending": 1, "outer_planes_before_relaxing": "Te, Te at 0.6 Å, Mo₂ at 2.1 Å", "on_the_relaxed_bare_face": "each element's outermost atom lies at a depth of 0.0 Å for Te and 1.9 Å for Mo", "note": "The lattice lengths are the unstrained crystal's, and the bare levels the strained film's.", "bare_work_function_eV": 4.7}, "fit": "4 cells of MoTe₂(001) on 1 of SrSiO₃(10-1), with [010] along [010], in 93.2 Å² and 168 atoms; the film is strained by +3.4% and +1.8% in the plane and −3.2% along its normal", "values": {"electron_barrier_eV": 2.74, "hole_barrier_eV": 3.71, "work_of_separation_J_per_m2": 0.24, "shortest_distance_across_A": 2.52, "interface_dipole_eV": 0.4}, "standard_errors": {"electron_barrier_eV": 0.01, "hole_barrier_eV": 0.01, "interface_dipole_eV": 0.01}, "definitions": {"electron_barrier_eV": "The substrate's conduction edge less the Fermi level.", "hole_barrier_eV": "The Fermi level less the substrate's valence edge.", "work_of_separation_J_per_m2": "The energy to part the interface into two relaxed slabs, with the film still strained.", "shortest_distance_across_A": "The shortest distance between an atom of the substrate and one of the film.", "interface_dipole_eV": "How far joining raises the film's levels against the substrate's, from where a common vacuum level puts them.", "standard_errors": "Rough allowances for tied endings, a field in a slab, charge in r²SCAN's bands or a semimetal's gap on the k-mesh. They aren't statistical, and leave out the method's own error."}, "search": ["the learned potential PET-MAD, with D3's dispersion, relaxed 32 placings of 2 pairs of endings, and has a work of separation of 0.42 J/m² for this one", "SrSiO₃ ends, before relaxing and in one cell of its face, in O₂, Sr₂ at 1.0 Å, Si₂O₂ at 1.5 Å, O₄ at 1.7 Å", "MoTe₂ ends, before relaxing and in one cell of its face, in Te, Te at 0.6 Å, Mo₂ at 2.1 Å"], "other_endings": ["in the same DFT with MoTe₂ ending in another arrangement of the same planes, which ranks 0.01 J/m² behind: electron barrier 2.76 eV, hole barrier 3.70 eV, dipole +0.42 eV and work of separation 0.24 J/m², with a bare work function of 4.73 eV for MoTe₂ and Te–O nearest across (its joined cell's furthest atom, of Te, moved 0.39 Å)", "another pair of endings ties with the first, in this ranking or in the potential's alone, so its values could have come first"], "bonding": "shortest distance across 2.52 Å (Te–O, the film's atom first); contacts within 1.17 times their covalent radii and 0.7 Å of both atoms' shortest: Te–Sr 4.3 per nm² at 3.39–3.51 Å", "structure": {"cell_A": [[7.119, 0.0, 0.0], [0.0, 13.089, 0.0], [0.0, 0.0, 44.8]], "symbols": "O O Sr Sr Si Si O O O O O O Sr Sr Si Si O O O O O O O O Si Si Sr Sr O O O O Sr Sr Si Si O O O O O O Sr Sr Si Si O O O O O O O O Si Si Sr Sr O O O O Sr Sr Si Si O O O O O O Sr Sr Si Si O O O O O O O O Si Si Sr Sr O O O O Sr Sr Si Si O O O O O O Sr Sr Si Si O O O O O O O O Si Si Sr Sr O O Te Te Mo Mo Te Te Te Te Mo Mo Te Te Te Te Mo Mo Te Te Te Te Mo Mo Te Te Te Te Mo Mo Te Te Te Te Mo Mo Te Te Te Te Mo Mo Te Te Te Te Mo Mo Te Te", "substrate_atoms": 120, "positions_from_the_learned_potential_A": [[2.65, 4.01, 6.68], [0.9, 10.55, 6.68], [1.97, 8.63, 7.67], [1.6, 2.08, 7.67], [3.2, 4.84, 7.9], [0.36, 11.38, 7.89], [5.82, 11.33, 8.12], [4.86, 4.78, 8.12], [6.6, 2.72, 8.36], [4.08, 9.27, 8.36], [2.85, 6.38, 8.23], [0.72, 12.92, 8.22], [5.45, 0.61, 9.24], [5.22, 7.15, 9.24], [4.81, 10.46, 9.1], [5.87, 3.92, 9.1], [0.96, 10.53, 9.25], [2.6, 3.99, 9.25], [0.64, 8.01, 9.85], [2.92, 1.47, 9.85], [4.05, 11.57, 9.97], [6.63, 5.03, 9.97], [4.9, 3.1, 10.21], [5.78, 9.64, 10.21], [0.3, 9.5, 10.36], [3.26, 2.95, 10.37], [1.66, 5.89, 10.67], [1.9, 12.43, 10.67], [6.48, 0.15, 11.33], [4.2, 6.7, 11.33], [0.67, 10.09, 11.79], [2.89, 3.55, 11.79], [5.4, 4.48, 12.38], [5.28, 11.02, 12.38], [6.82, 0.88, 12.71], [3.86, 7.42, 12.71], [2.21, 7.3, 12.89], [1.35, 0.75, 12.89], [3.1, 11.91, 13.05], [0.46, 5.36, 13.05], [6.44, 2.38, 13.09], [4.24, 8.92, 13.09], [1.78, 9.74, 13.93], [1.78, 3.2, 13.93], [1.19, 6.47, 13.93], [2.37, 13.02, 13.93], [4.5, 6.47, 13.93], [6.18, 13.02, 13.93], [4.24, 4.02, 14.77], [6.44, 10.56, 14.77], [0.46, 7.58, 14.8], [3.1, 1.03, 14.8], [1.35, 12.19, 14.96], [2.21, 5.64, 14.96], [3.86, 5.52, 15.14], [6.82, 12.07, 15.14], [5.28, 1.92, 15.47], [5.4, 8.46, 15.47], [2.9, 9.34, 16.08], [0.66, 2.79, 16.08], [4.22, 6.25, 16.52], [6.46, 12.8, 16.52], [1.84, 0.58, 17.13], [1.72, 7.13, 17.13], [3.26, 10.07, 17.46], [0.3, 3.52, 17.46], [5.77, 3.4, 17.64], [4.91, 9.95, 17.64], [6.66, 8.01, 17.8], [4.02, 1.47, 17.8], [2.88, 11.57, 17.84], [0.68, 5.03, 17.84], [5.34, 5.85, 18.68], [5.34, 12.39, 18.68], [4.75, 2.57, 18.68], [5.93, 9.12, 18.68], [0.94, 2.57, 18.68], [2.62, 9.12, 18.68], [0.68, 0.12, 19.52], [2.88, 6.67, 19.52], [4.02, 3.68, 19.56], [6.66, 10.23, 19.56], [4.91, 8.29, 19.71], [5.77, 1.75, 19.71], [0.3, 1.62, 19.9], [3.26, 8.17, 19.9], [1.73, 11.12, 20.22], [1.83, 4.58, 20.22], [6.45, 5.48, 20.81], [4.23, 12.01, 20.82], [0.65, 2.34, 21.27], [2.91, 8.88, 21.28], [5.47, 9.73, 21.89], [5.2, 3.19, 21.89], [6.82, 6.12, 22.22], [3.86, 12.66, 22.22], [2.22, 12.49, 22.4], [1.33, 5.94, 22.4], [3.05, 4.02, 22.7], [0.5, 10.57, 22.7], [6.5, 7.61, 22.69], [4.18, 1.07, 22.69], [1.69, 1.91, 23.4], [1.87, 8.45, 23.4], [1.28, 11.69, 23.53], [2.28, 5.15, 23.53], [4.55, 11.68, 23.37], [6.12, 5.13, 23.36], [4.3, 9.23, 24.2], [6.38, 2.69, 24.2], [0.55, 12.89, 24.28], [3.0, 6.34, 24.28], [1.23, 4.32, 24.52], [2.33, 10.86, 24.52], [3.98, 10.73, 24.64], [6.7, 4.19, 24.63], [5.14, 7.03, 24.86], [5.53, 0.5, 24.86], [4.63, 11.45, 25.9], [6.05, 4.91, 25.89], [7.1, 12.15, 38.12], [5.32, 2.36, 37.54], [5.32, 11.46, 36.2], [7.09, 0.75, 36.02], [7.1, 9.84, 34.73], [5.32, 0.06, 34.11], [5.34, 9.44, 31.23], [7.09, 12.69, 30.64], [0.18, 10.12, 29.38], [5.07, 1.12, 29.27], [5.24, 11.62, 28.32], [7.12, 1.75, 27.52], [7.1, 5.61, 38.12], [5.32, 8.9, 37.54], [5.32, 4.91, 36.2], [7.09, 7.29, 36.02], [7.1, 3.3, 34.73], [5.32, 6.61, 34.11], [5.29, 2.88, 31.23], [0.01, 6.05, 30.88], [0.2, 3.53, 29.46], [5.56, 7.67, 29.27], [5.38, 5.07, 28.32], [0.03, 8.49, 27.25], [3.54, 12.15, 38.12], [1.76, 2.36, 37.54], [1.76, 11.46, 36.2], [3.53, 0.75, 36.02], [3.54, 9.84, 34.73], [1.76, 0.06, 34.11], [1.71, 9.29, 31.42], [3.49, 12.59, 30.87], [3.3, 10.07, 29.45], [1.96, 1.08, 29.28], [1.81, 11.68, 27.82], [3.48, 1.94, 27.24], [3.54, 5.61, 38.12], [1.76, 8.9, 37.54], [1.76, 4.91, 36.2], [3.53, 7.29, 36.02], [3.54, 3.3, 34.73], [1.76, 6.61, 34.11], [1.8, 2.75, 31.43], [3.54, 6.15, 30.64], [3.33, 3.57, 29.39], [1.55, 7.62, 29.28], [1.7, 5.13, 27.83], [3.52, 8.29, 27.52]], "relaxed_positions_A": [[2.65, 4.01, 6.68], [0.9, 10.55, 6.68], [1.97, 8.63, 7.67], [1.6, 2.08, 7.67], [3.2, 4.84, 7.9], [0.36, 11.38, 7.89], [5.82, 11.33, 8.12], [4.86, 4.78, 8.12], [6.6, 2.72, 8.36], [4.08, 9.27, 8.36], [2.85, 6.38, 8.23], [0.72, 12.92, 8.22], [5.45, 0.61, 9.24], [5.22, 7.15, 9.24], [4.81, 10.46, 9.1], [5.87, 3.92, 9.1], [0.96, 10.53, 9.25], [2.6, 3.99, 9.25], [0.64, 8.01, 9.85], [2.92, 1.47, 9.85], [4.05, 11.57, 9.97], [6.63, 5.03, 9.97], [4.9, 3.1, 10.21], [5.78, 9.64, 10.21], [0.3, 9.5, 10.36], [3.26, 2.95, 10.37], [1.66, 5.89, 10.67], [1.9, 12.43, 10.67], [6.48, 0.15, 11.33], [4.2, 6.7, 11.33], [0.67, 10.09, 11.79], [2.89, 3.55, 11.79], [5.4, 4.48, 12.38], [5.28, 11.02, 12.38], [6.82, 0.88, 12.71], [3.86, 7.42, 12.71], [2.21, 7.3, 12.89], [1.35, 0.75, 12.89], [3.1, 11.91, 13.05], [0.46, 5.36, 13.05], [6.44, 2.38, 13.09], [4.24, 8.92, 13.09], [1.78, 9.74, 13.93], [1.78, 3.2, 13.93], [1.19, 6.47, 13.93], [2.37, 13.02, 13.93], [4.5, 6.47, 13.93], [6.18, 13.02, 13.93], [4.24, 4.02, 14.77], [6.44, 10.56, 14.77], [0.46, 7.58, 14.8], [3.1, 1.03, 14.8], [1.35, 12.19, 14.96], [2.21, 5.64, 14.96], [3.86, 5.52, 15.14], [6.82, 12.07, 15.14], [5.28, 1.92, 15.47], [5.4, 8.46, 15.47], [2.9, 9.34, 16.08], [0.66, 2.79, 16.08], [4.22, 6.25, 16.52], [6.46, 12.8, 16.52], [1.84, 0.58, 17.13], [1.72, 7.13, 17.13], [3.26, 10.07, 17.46], [0.3, 3.52, 17.46], [5.77, 3.4, 17.64], [4.91, 9.95, 17.64], [6.66, 8.01, 17.8], [4.02, 1.47, 17.8], [2.88, 11.57, 17.84], [0.68, 5.03, 17.84], [5.34, 5.85, 18.68], [5.34, 12.39, 18.68], [4.75, 2.57, 18.68], [5.93, 9.12, 18.68], [0.94, 2.57, 18.68], [2.62, 9.12, 18.68], [0.68, 0.12, 19.52], [2.88, 6.67, 19.52], [4.02, 3.68, 19.56], [6.66, 10.23, 19.56], [4.91, 8.29, 19.71], [5.77, 1.75, 19.71], [0.3, 1.62, 19.9], [3.26, 8.17, 19.9], [1.72, 11.12, 20.23], [1.83, 4.58, 20.23], [6.45, 5.49, 20.8], [4.23, 12.03, 20.8], [0.66, 2.35, 21.27], [2.9, 8.9, 21.27], [5.46, 9.76, 21.9], [5.22, 3.21, 21.89], [6.82, 6.15, 22.2], [3.86, 12.69, 22.21], [2.22, 12.52, 22.38], [1.34, 5.98, 22.38], [3.06, 4.05, 22.65], [0.5, 10.6, 22.65], [6.49, 7.64, 22.67], [4.19, 1.1, 22.67], [1.69, 1.93, 23.39], [1.87, 8.48, 23.39], [1.26, 11.72, 23.5], [2.3, 5.18, 23.5], [4.54, 11.71, 23.36], [6.14, 5.16, 23.35], [4.29, 9.27, 24.21], [6.39, 2.72, 24.2], [0.52, 12.92, 24.23], [3.04, 6.38, 24.23], [1.26, 4.35, 24.49], [2.3, 10.89, 24.49], [3.95, 10.77, 24.64], [6.73, 4.23, 24.63], [5.16, 7.08, 24.87], [5.51, 0.54, 24.87], [4.56, 11.52, 25.9], [6.12, 4.98, 25.9], [7.11, 11.96, 38.24], [5.32, 2.16, 37.66], [5.32, 11.26, 36.32], [7.1, 0.55, 36.14], [7.1, 9.64, 34.85], [5.32, -0.14, 34.23], [5.35, 9.32, 31.48], [7.06, 12.69, 30.71], [0.03, 10.02, 29.55], [5.04, 1.11, 29.41], [5.26, 11.62, 28.32], [7.09, 1.68, 27.64], [7.11, 5.41, 38.24], [5.32, 8.71, 37.66], [5.32, 4.71, 36.32], [7.1, 7.1, 36.14], [7.1, 3.1, 34.85], [5.32, 6.41, 34.23], [5.29, 2.78, 31.48], [0.02, 6.0, 30.95], [0.02, 3.42, 29.63], [5.61, 7.66, 29.41], [5.38, 5.07, 28.32], [0.07, 8.46, 27.36], [3.55, 11.96, 38.24], [1.76, 2.16, 37.66], [1.76, 11.26, 36.32], [3.54, 0.55, 36.14], [3.54, 9.64, 34.85], [1.76, -0.14, 34.23], [1.72, 9.31, 31.52], [3.51, 12.55, 30.95], [3.5, 9.96, 29.62], [1.96, 1.06, 29.41], [1.82, 11.62, 28.09], [3.46, 1.92, 27.36], [3.55, 5.41, 38.24], [1.76, 8.71, 37.66], [1.76, 4.71, 36.32], [3.54, 7.1, 36.14], [3.54, 3.1, 34.85], [1.76, 6.41, 34.23], [1.8, 2.77, 31.52], [3.59, 6.14, 30.71], [3.5, 3.48, 29.55], [1.57, 7.61, 29.41], [1.7, 5.07, 28.1], [3.56, 8.23, 27.64]], "largest_force_eV_per_A": 0.07}, "notes_on_the_results": {"warnings": ["MoTe₂ has few states at its Fermi level, which its faces, strain or doping can therefore move, and it's calculated without spin–orbit coupling."]}, "run_times": ["structure search with the learned potential PET-MAD and D3 (168 atoms): 361 s on 16 vCPUs (Intel Xeon).", "r²SCAN+rVV10 potentials and edges of a bulk crystal in our DFT code (30 atoms): 16 s on 16 vCPUs (AMD EPYC).", "HSE06 band edges of a bulk crystal in our DFT code (30 atoms): 9 s on 60 vCPUs (AMD EPYC).", "r²SCAN+rVV10 relaxation of a slab in our DFT code, 5 runs (48 to 168 atoms): 92 to 884 s each on 16 vCPUs (AMD EPYC, Intel Xeon).", "r²SCAN+rVV10 single point of a slab in our DFT code, 2 runs (168 atoms): 414 to 996 s each on 60 vCPUs (AMD EPYC, Intel Xeon).", "r²SCAN+rVV10 single point of a slab in our DFT code, 3 runs (48 to 120 atoms): 147 to 375 s each on 16 vCPUs (AMD EPYC)."]}